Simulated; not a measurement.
{"film": "amorphous Ga–Zn oxide (Ga:Zn = 5:1)", "defect": "an added O₂ molecule", "series": "O₂ molecules in amorphous Ga–Zn oxide (Ga:Zn = 5:1), from site to site", "method": "Plane-wave PAW DFT in our DFT code, at the one k-point (¼, ¼, ¼) and at the film's own fixed lattice. r²SCAN found the structures, with the middle of a smooth cutoff at 330 eV in the searches and then at 540 eV. HSE06, DD-PBE0 and HISS are single points at those structures, at 510 eV. DD-PBE0 has 1/ε∞ = 0.309 of exact exchange, by the film's calculated ε∞, and HISS is a double range-separated hybrid. An even number of electrons was relaxed without spin, and then tested for a lower magnetic state in r²SCAN, but not in the hybrids. \"HSE06, relaxed\" is no single point, but has each structure converged again in HSE06. At each charge DFT relaxed starting structures about the site. Where a first round of those gave a form of the wanted sort, with an even number of electrons, a learned potential proposed more. The lowest form of that sort was taken, which needn't be the lowest in the cell. Where hops were searched, it then settled, step by step, into any lower minimum that it reaches with its charge kept, either over less than 0.2 eV or, if that minimum is no hop away, by a way no higher than its lowest hop. The film wasn't annealed about it. The two added O stay bonded: as a molecule at 0, a superoxide at −1 and a peroxide at −2. Unlike other even forms, the molecule was relaxed with spin, as a triplet, and has to keep at least 1.4 of its spin of 2 on its own atoms. Two separate added O may lie lower, and so may the charge −4, as two oxide ions. The first starts lay within about 3.5 Å of the chosen O, and were followed wherever they relaxed to. No dispersion correction was added, which would lower a molecule's energy in the film. Its turning and rattling are treated as harmonic vibrations, which is crude in a wide void. A hop moves the defect by over 1.5 Å, or changes which anions are bonded to each other. It keeps its charge all the way, and in r²SCAN has a barrier back of at least 0.15 eV. Ways on which the charge leaves for a band weren't aimed at, and don't count. A hop may only cross the void that it's in, and leaving that can take several times as much, so the lowest doesn't show how mobile it is. It starts beside its cell's widest void, so the barriers to leaving that are probably higher than those between narrower places. Only the triplet's moves to other voids were aimed at, and at most sites only to those in which the molecule has at least 1.6 of its spin. That shuts out narrow voids, and any where it shares its spin with the film's O. A way counts if it keeps 1.4 at every minimum, though it may have less at a saddle. Splitting, or bonding to the film's O as a singlet, may be easier. A hop's barrier is r²SCAN's highest saddle over the start, with no zero-point energy or correction for images. Where it has several, those within 0.1 eV of that one were tested too, and some lower ones, as where its prefactor is large. Its rate adds the waiting time over any of them that lengthens the wait by a quarter or more in some method. An untested one may still be the slowest. A rate is along that one way, and counts no time in any minimum but the start. A hop's end may fall further. A single hop may be undone, so these aren't the activation energies of diffusion. Climbing-image nudged elastic bands (NEBs) ran towards the likeliest neighbouring minima. A saddle was sought at each hump, and any that converged was relaxed down both sides, until saddles, or NEBs with no hump, joined the two ends, or a few rounds had run. The lowest hops found are given, with each sort of end in turn. Rates are from harmonic transition-state theory with quantum modes and no thermal expansion, times Skodje and Truhlar's tunnelling factor for a parabolic barrier. A prefactor is one saddle's rate divided by exp(−barrier/kT), so it includes the zero-point energy, which the barrier leaves out. Every method's rate has r²SCAN's prefactor, in which any other mode within 15 cm⁻¹ of zero counts as 15. The modes are the whole cell's, at the lower cutoff. Structures and charges are r²SCAN's. A way that was still unjoined after a few rounds of NEBs was dropped, unless those put it under every joined hop, in which case more were run. In, Ga and Zn count as bonded to O, F or N within 2.65, 2.35 and 2.5 Å, and to Cl within 0.35 more. Two anions are bonded within 2.1 Å, or 2.3 with Cl. A metal's count of O leaves out an added O₂. Its bond to O is broken or made if it passes that length by 0.15 Å on both sides.", "film's_making": "The film is modelled by 8 cubic, periodic and stoichiometric cells of 174 atoms, with no surface and no hydrogen of their own. A learned potential cooled each from a melt, at 10 K/ps from 1,900 to 700 K, at no pressure. r²SCAN relaxed the cells to zero pressure, though a cube keeps a shear stress of about 1 GPa, and aged them: it put a vacancy (neutral, and +2) or a proton at each O, or a hydride beside each metal atom, relaxed, undid that and relaxed again, and kept any form that was over 0.04 eV lower with no O–O or metal–metal bond. A wider search can still find lower ones. A sputtered or ALD film isn't made so, and its structure may differ.", "known_errors": "At 14 sites of seven such defects in two compositions, r²SCAN's search was repeated with about twice the starts and paths. Two, of F and Cl in an O's place, found lower starts and hadn't ended. Of the others' 14 lowest barriers, eight stayed within 0.05 eV, and six fell, by 3 to 23%, so a lower hop is often missed. Converged again in cells four times as large, in r²SCAN at the lower cutoff, 13 barriers moved by 0.06 eV (root mean square; 4% of their mean), and one of them by about 20%. Another, which moves 26 atoms, didn't converge there. At the same structures, 94 r²SCAN barriers, none of them O₂'s, differed in VASP by 0.05 eV (root mean square; 4% of their mean), and the oxide ion's by 9%. Against the RPA at the same structures, 131 barriers of F, Cl, N₂ and the oxide ion differed by 8% in r²SCAN, 4% in HSE06, 5% in DD-PBE0 and 14% in HISS (root mean squares, over their mean of 1.3 eV). These defects' prefactors weren't tested, and nor was the harmonic approximation.", "lab_check": "We know of no measured barrier or rate that is surely this defect's, so these values are unchecked.", "cell": {"atoms": "Ga60 Zn12 O102", "side_Å": 12.78, "film's_density_g/cm³": 5.2}, "site": "cell 6, site 99, an O that was chosen beside its cell's widest void", "charges": [{"charge": "0", "start": {"it_is": "a triplet O₂ molecule", "bonds": ["O–O at 1.207 Å"], "its_anions": [{"atom": "O", "its_metals_(and_how_many_O_each_has)": "Zn at 2.46 Å (4 O)", "Bader_charge_e": -0.09, "spin": 0.87}, {"atom": "O", "its_metals_(and_how_many_O_each_has)": "none", "Bader_charge_e": -0.03, "spin": 0.94}]}, "other_charges'_lowest_forms,_with_electrons_at_the_conduction_edge": {"−1": {"away_Å": 3.3, "over_this_start,_with_that_move_but_no_barrier_eV": {"r²SCAN": -0.91, "HSE06": -1.14, "DD-PBE0": -1.67, "HISS": -1.48, "HSE06, relaxed": -1.17}}, "−2": {"away_Å": 3.0, "over_this_start,_with_that_move_but_no_barrier_eV": {"r²SCAN": -1.67, "HSE06": -2.16, "DD-PBE0": -3.26, "HISS": -2.94, "HSE06, relaxed": -2.2}}}, "search": "12 relaxations at neighbouring places, 9 NEBs and 12 saddles, some of which may be the same", "hops": [{"hop": "O₂ moves to another place", "its_move_Å": 3.38, "saddles_on_the_way": 1, "film's_change": {"furthest_move": "O by 3.84 Å", "move_over_0.5_Å": "7 O, 1 Zn and 3 Ga", "bonds_broken": "4 Ga–O and 2 Zn–O", "bonds_made": "3 Ga–O and 1 Zn–O"}, "saddle": {"its_unstable_mode_moves_most": "O", "bonds": ["O–O at 1.221 Å"], "its_anions": [{"atom": "O", "its_metals_(and_how_many_O_each_has)": "Zn at 2.23 Å (2 O)", "Bader_charge_e": -0.06, "spin": 0.9}, {"atom": "O", "its_metals_(and_how_many_O_each_has)": "none", "Bader_charge_e": -0.1, "spin": 0.86}], "atoms_within_3.5_Å_of_the_moving_O_xyz": "O 0.00 0.00 0.00; O -0.53 1.10 0.09; Zn -2.14 0.16 1.30; Ga 1.05 0.02 -2.32; O 0.78 -1.74 -1.71; O 1.57 1.63 1.32; O -0.79 -0.16 2.52; O -0.53 0.83 -2.46; O 2.40 0.93 -1.42; Ga 2.87 0.71 0.34; O 2.69 -1.07 0.75; Zn -2.26 0.11 -2.01; O -3.14 0.42 -0.21; Ga 2.09 -2.39 -0.46; Ga 0.76 1.11 2.96; O -1.75 -2.65 1.12", "imaginary_wavenumber_cm⁻¹": 50}, "end": {"it_is": "a triplet O₂ molecule", "bonds": ["O–O at 1.210 Å"], "its_anions": [{"atom": "O", "its_metals_(and_how_many_O_each_has)": "none", "Bader_charge_e": -0.06, "spin": 0.9}, {"atom": "O", "its_metals_(and_how_many_O_each_has)": "Zn at 2.33 Å (3 O)", "Bader_charge_e": -0.07, "spin": 0.9}]}, "end_over_the_start_eV": {"r²SCAN": 1.31, "HSE06": 1.43, "DD-PBE0": 1.48, "HISS": 1.6, "HSE06, relaxed": 1.42}, "barrier_eV": {"r²SCAN": 1.68, "HSE06": 1.88, "DD-PBE0": 1.95, "HISS": 2.11, "HSE06, relaxed": 1.86}, "barrier's_range_across_methods": {"eV": 0.43, "percent_of_their_mean": 22}, "zero-point_change_eV": -0.07, "rates": {"100 °C": {"prefactor_THz": 110.0, "log10_of_the_rate_per_second": {"r²SCAN": -8.7, "HSE06": -11.3, "DD-PBE0": -12.3, "HISS": -14.5, "HSE06, relaxed": -11.1}, "range_in_decades": 5.7}, "250 °C": {"prefactor_THz": 79.0, "log10_of_the_rate_per_second": {"r²SCAN": -2.3, "HSE06": -4.2, "DD-PBE0": -4.9, "HISS": -6.4, "HSE06, relaxed": -4.0}, "range_in_decades": 4.1}, "400 °C": {"prefactor_THz": 70.0, "log10_of_the_rate_per_second": {"r²SCAN": 1.2, "HSE06": -0.2, "DD-PBE0": -0.8, "HISS": -1.9, "HSE06, relaxed": -0.1}, "range_in_decades": 3.2}}}], "notes": ["In r²SCAN, HSE06, DD-PBE0, HISS and relaxed HSE06, another charge's lowest form lies under the top of every hop that was found, so it may sooner change its charge in a film that has free electrons. Doing so in place may take more."]}], "note_on_the_runs": "A run of rough relaxations has up to four, with the time of all and the steps of the longest.", "run_times": ["rough r²SCAN relaxations of a search, in our DFT code, 3 runs (176 atoms): 1,664 to 1,780 s each on 8 vCPUs (Intel Xeon).", "rough r²SCAN bands, with their saddles and descents, in our DFT code, 9 runs (176 atoms): 701 to 21,103 s each on 8 vCPUs (AMD EPYC, Intel Xeon).", "r²SCAN saddle search and single point, in our DFT code (176 atoms): 1,512 s on 16 vCPUs (AMD EPYC).", "single points in HSE06, DD-PBE0, HISS, with the search for lower states, in our DFT code, 2 runs (176 atoms): 236 to 240 s each on one H100.", "HSE06 saddle search and single point, in our DFT code (176 atoms): 99 s on one H100.", "r²SCAN relaxation and single point, in our DFT code (176 atoms): 312 s on 16 vCPUs (AMD EPYC).", "HSE06 relaxation and single point, in our DFT code (176 atoms): 97 s on one H100.", "the whole cell's rough r²SCAN force constants, by finite differences, in our DFT code, 2 runs (176 atoms): 311 to 334 s each on one H100."]}